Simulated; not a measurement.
{"property": "how strain changes a point defect's energies", "host": "rutile SnO2", "formula": "SnO2", "defect": "Pd on a site of Sn", "symbol": "Pd_Sn", "method": "Plane-wave PAW DFT, in a supercell of 120 sites with one k-point away from Γ, Gaussian smearing of 0.01 eV and no symmetry, at 0 K and without vibrations, dispersion or spin–orbit coupling. Each charge starts from its own lowest site, structure and spin, which a search of many sites, rebonded shapes and random moves had found in r²SCAN and HSE06, without strain. HSE06 relaxed the atoms to 0.005 eV/Å without strain, and to 0.01 at each strain of the series. DD-r²SCAN, r²SCAN and HSEsol each moved the atoms again, without strain. Each method has its own lattice and elastic constants, and its cutoff's middle is 510 eV in HSE06, 570 eV in DD-r²SCAN, 570 eV in r²SCAN and 570 eV in HSEsol. DD-r²SCAN is a dielectric-dependent global hybrid on r²SCAN, whose 24.3% of exact exchange is the inverse of r²SCAN's optical permittivity. G₀W₀ gives only the slope of the host's gap, on r²SCAN's orbitals and lattice and among 4×4×4 k-points, and warned that its gap or screening isn't converged. Each relaxed cell was searched for lower electronic states, with an open shell's net spin held. A strained one starts from the unstrained structure and magnetic order, so another form may come lower under strain. Dipoles come from the stress less the perfect supercell's, averaged over the defect's own symmetry. Charged formation energies have Kumagai and Oba's correction, with r²SCAN's static permittivity and its slope in the strain. Their dipoles take the band edge's own slope, in place of the program's estimated offset.", "known_error": "Against measurements, and as a share of their mean size, HSE06 missed the volumes of 12 dopants in Si, Ge, GaAs and diamond by 20% on average, the pressure shifts of 16 levels in Si, Ge, GaAs and InP by 19%, and the traceless dipoles of 6 defects in Si and diamond by 26%, with every clear sign right. Most of those levels' shifts are largely the band's own. No other host was checked, and so no oxide or nitride.", "definitions": "Strain and stress are positive in tension. The conventional cell's a lies along x and its b in the plane of x and y, and tensors are listed as xx, yy, zz, yz, xz and xy. The elastic dipole is minus the formation energy's slope in the strain, with the atoms' chemical potentials fixed. The relaxation volume is that energy's slope in the pressure, where 1 Å³ is 6.24 meV/GPa. It's the crystal's change of volume at a fixed number of sites. An atom's listed neighbours are only its nearest, and may leave out bonds that are over about a tenth longer. A charged defect's values depend on where its electrons go, and have the Fermi level tied to the valence band's top unless they name the conduction band. Where a strain splits either edge, dipoles and slopes take its mean, while the series takes the highest valence state and the lowest conduction one. Under biaxial strain the crystal is a film on the named plane with a free face, and under uniaxial stress a bar along the named direction with free sides, both by linear elasticity. The values hold only for the printed form and its copies under the host's symmetry. Any form on an unlike site or along an unlike bond wasn't strained, though it can lie close in energy and have slopes of the other sign.", "notes": ["All the methods share a supercell and k-point that needn't have the host's symmetry. Where an unpaired electron has nearly equal orbitals to choose from, that can pick one or turn the dipole.", "r²SCAN has no value for the charge +1, since a carrier spread over the supercell.", "At some strains the program doubted the state or energy of the charge -1 (changed_orbitals)."], "host_crystal": {"space_group": "P4_2/mnm", "a_b_c_Å": {"HSE06": [4.755, 4.755, 3.188], "DD-r²SCAN": [4.721, 4.721, 3.172], "r²SCAN": [4.76, 4.76, 3.201], "HSEsol": [4.718, 4.718, 3.172]}, "volume_per_atom_Å3": {"HSE06": 12.01, "DD-r²SCAN": 11.78, "r²SCAN": 12.08, "HSEsol": 11.77}, "bulk_modulus_GPa": {"HSE06": 206, "DD-r²SCAN": 227, "r²SCAN": 203, "HSEsol": 220}, "elastic_constants_in_HSE06_GPa": {"C11": 259, "C12": 173, "C13": 155, "C33": 454, "C44": 101, "C66": 206}, "band_gap_eV": {"HSE06": 2.94, "DD-r²SCAN": 4.32, "r²SCAN": 1.78, "HSEsol": 3.08}, "gap_under_pressure_meV_per_GPa": {"HSE06": 55.0, "DD-r²SCAN": 53.7, "r²SCAN": 53.5, "HSEsol": 53.4, "G₀W₀": 69.0}, "dipole_to_add_per_unit_charge_for_the_conduction_band_in_HSE06_eV": [10.5, 10.5, 15.2, 0.0, 0.0, 0.0]}, "states": [{"charge": 1, "net_spin_μB": 1, "structure_in_HSE06": {"point_group_within_0.04_Å": "mm2", "in_words": "One Pd has 6 O at 1.94 to 2.00 Å, and lies on a site of Sn, which in the perfect crystal has 6 neighbours at a mean 2.06 Å. The largest moments, in μB, are 0.73 on O and 0.16 on Pd.", "nearest_atoms_Å": ["Pd 0.00 0.00 0.00", "O -1.37 -1.37 0.00", "O 1.38 1.37 0.00", "O -0.91 0.88 1.54", "O 0.88 -0.91 -1.54", "O 0.88 -0.91 1.54", "O -0.91 0.88 -1.54"]}, "Bader_charges_and_volumes_in_HSE06": "Pd +1.67 e and 10.7 Å³; the perfect host's O -1.32 e and 13.1 Å³; the perfect host's Sn +2.64 e and 9.8 Å³", "elastic_dipole_eV": {"HSE06": [-6.2, -6.2, -2.5, 0.0, 0.0, 1.4], "DD-r²SCAN": [-5.9, -5.9, -2.1, 0.0, 0.0, 2.5], "HSEsol": [-7.8, -7.8, -4.1, 0.0, 0.0, 0.0]}, "relaxation_volume_Å3": {"HSE06": -4.4, "DD-r²SCAN": -3.7, "HSEsol": -5.2}, "relaxation_volume_with_the_Fermi_level_at_the_conduction_band_Å3": {"HSE06": 4.4, "DD-r²SCAN": 5.0, "HSEsol": 3.4}, "slopes_of_the_formation_energy": {"meV_per_%_of_biaxial_strain": {"(0 0 1)": {"HSE06": 108, "DD-r²SCAN": 103, "HSEsol": 126}}, "meV_per_%_of_strain_under_uniaxial_stress": {"[1 0 0]": {"HSE06": 22, "DD-r²SCAN": 20, "HSEsol": 25}}}}, {"charge": 0, "net_spin_μB": 0, "structure_in_HSE06": {"point_group_within_0.1_Å": "mmm", "in_words": "One Pd has 6 O at 2.00 Å, and lies on a site of Sn, which in the perfect crystal has 6 neighbours at a mean 2.06 Å.", "nearest_atoms_Å": ["Pd 0.00 0.00 0.00", "O -1.41 -1.41 0.00", "O 1.41 1.42 0.00", "O -0.90 0.90 1.55", "O 0.90 -0.90 -1.55", "O 0.90 -0.90 1.55", "O -0.90 0.90 -1.55"]}, "Bader_charges_and_volumes_in_HSE06": "Pd +1.64 e and 10.9 Å³", "elastic_dipole_eV": {"HSE06": [-6.1, -6.1, -6.4, 0.0, 0.0, -0.9], "DD-r²SCAN": [-6.4, -6.4, -6.7, 0.0, 0.0, -0.9], "r²SCAN": [-5.3, -5.3, -5.3, 0.0, 0.0, -0.8], "HSEsol": [-6.7, -6.7, -7.0, 0.0, 0.0, -0.8]}, "relaxation_volume_Å3": {"HSE06": -4.8, "DD-r²SCAN": -4.5, "r²SCAN": -4.2, "HSEsol": -4.9}, "slopes_of_the_formation_energy": {"meV_per_%_of_biaxial_strain": {"(0 0 1)": {"HSE06": 78, "DD-r²SCAN": 80, "r²SCAN": 70, "HSEsol": 84}}, "meV_per_%_of_strain_under_uniaxial_stress": {"[1 0 0]": {"HSE06": 16, "DD-r²SCAN": 16, "r²SCAN": 14, "HSEsol": 17}}}}, {"charge": -1, "net_spin_μB": 1, "structure_in_HSE06": {"point_group_within_0.04_Å": "2/m", "in_words": "One Pd has 6 O at 2.03 to 2.19 Å, and lies on a site of Sn, which in the perfect crystal has 6 neighbours at a mean 2.06 Å. The largest moments, in μB, are 0.64 on Pd, 0.12 on O and 0.12 on O.", "nearest_atoms_Å": ["Pd 0.00 0.00 0.00", "O -1.44 -1.44 0.00", "O 1.44 1.44 0.00", "O -0.90 0.90 1.59", "O 0.90 -0.90 -1.59", "O 0.97 -0.97 1.70", "O -0.97 0.97 -1.70"]}, "Bader_charges_and_volumes_in_HSE06": "Pd +1.43 e and 12.2 Å³", "elastic_dipole_eV": {"HSE06": [-0.5, -0.5, 2.5, -2.3, 2.3, -1.1], "DD-r²SCAN": [-0.6, -0.6, 3.1, -2.1, 2.1, -1.5], "r²SCAN": [-0.1, -0.1, 3.3, -2.1, 2.1, -1.2], "HSEsol": [-1.1, -1.1, 2.2, -2.1, 2.1, -1.4]}, "relaxation_volume_Å3": {"HSE06": 0.0, "DD-r²SCAN": 0.1, "r²SCAN": 0.4, "HSEsol": -0.4}, "relaxation_volume_with_the_Fermi_level_at_the_conduction_band_Å3": {"HSE06": -8.8, "DD-r²SCAN": -8.5, "r²SCAN": -8.2, "HSEsol": -8.9}, "slopes_of_the_formation_energy": {"meV_per_%_of_biaxial_strain": {"(0 0 1)": {"HSE06": 27, "DD-r²SCAN": 32, "r²SCAN": 25, "HSEsol": 37}}, "meV_per_%_of_strain_under_uniaxial_stress": {"[1 0 0]": {"HSE06": 6, "DD-r²SCAN": 6, "r²SCAN": 5, "HSEsol": 7}}}}], "levels": [{"transition": "(+1/0)", "above_the_valence_band_eV": {"HSE06": 0.23, "DD-r²SCAN": 0.8, "HSEsol": 0.2}, "growth_of_its_distance_from_the_valence_band_meV_per_GPa": {"HSE06": -3, "DD-r²SCAN": -5, "HSEsol": 2}, "growth_of_its_distance_from_the_conduction_band_meV_per_GPa": {"HSE06": 58, "DD-r²SCAN": 59, "HSEsol": 52}}, {"transition": "(0/-1)", "notes": ["In r²SCAN it lies outside the gap."], "above_the_valence_band_eV": {"HSE06": 2.85, "DD-r²SCAN": 3.34, "r²SCAN": 2.16, "HSEsol": 2.99}, "growth_of_its_distance_from_the_valence_band_meV_per_GPa": {"HSE06": 30, "DD-r²SCAN": 29, "r²SCAN": 29, "HSEsol": 28}, "growth_of_its_distance_from_the_conduction_band_meV_per_GPa": {"HSE06": 25, "DD-r²SCAN": 25, "r²SCAN": 25, "HSEsol": 25}}], "agreement_of_the_methods": "Each of the defect's volumes and slopes has 3 to 4 methods. Of the 13 that aren't close to zero, they differ on the sign of 1 (the shift of (+1/0) from the valence band), and their range is a median 17% of the largest size. They differ on the order of the charges' volumes.", "series_in_HSE06": {"hydrostatic_pressure": {"volume_change_%": [-1.5, 0.0, 1.5], "pressure_GPa": [3.22, 0.0, -2.96], "band_gap_eV": [3.117, 2.944, 2.778], "charge_+1": {"change_in_formation_energy_meV": [-87, 0, 78], "the_same_at_the_conduction_band_meV": [85, 0, -89], "mean_distance_from_Pd_to_its_6_nearest_O_Å": [1.97, 1.98, 1.99]}, "charge_0": {"change_in_formation_energy_meV": [-95, 0, 90], "mean_distance_from_Pd_to_its_6_nearest_O_Å": [1.99, 2.0, 2.01]}, "charge_-1": {"change_in_formation_energy_meV": [-2, 0, -4], "mean_distance_from_Pd_to_its_6_nearest_O_Å": [2.073, 2.084, 2.095]}, "(+1/0)_above_the_valence_band_eV": [0.227, 0.235, 0.246], "(0/-1)_above_the_valence_band_eV": [2.938, 2.846, 2.753]}, "biaxial_strain_on_(0 0 1)": {"strain_%": [-2.0, -1.0, 0.0, 1.0, 2.0], "stress_GPa": [-6.99, -3.38, 0.0, 3.14, 6.02], "volume_change_per_unit_strain": 1.32, "band_gap_eV": [3.184, 3.058, 2.944, 2.844, 2.76], "rise_of_the_valence_top_beyond_its_mean_slope_meV": [-8, -2, 0, -2, -9], "charge_+1": {"change_in_formation_energy_meV": [-235, -111, 0, 100, 186], "the_same_at_the_conduction_band_meV": [5, 3, 0, -1, 2], "mean_distance_from_Pd_to_its_6_nearest_O_Å": [1.965, 1.973, 1.98, 1.987, 1.993]}, "charge_0": {"change_in_formation_energy_meV": [-165, -80, 0, 76, 147], "mean_distance_from_Pd_to_its_6_nearest_O_Å": [1.985, 1.993, 2.0, 2.007, 2.014]}, "charge_-1": {"change_in_formation_energy_meV": [-85, -36, 0, -38, -124], "mean_distance_from_Pd_to_its_6_nearest_O_Å": [2.068, 2.077, 2.084, 2.085, 2.094]}, "(+1/0)_above_the_valence_band_eV": [0.304, 0.266, 0.235, 0.211, 0.195], "(0/-1)_above_the_valence_band_eV": [2.926, 2.89, 2.846, 2.732, 2.576]}, "uniaxial_stress_along_[1 0 0]": {"strain_%": [-1.0, 0.0, 1.0], "stress_GPa": [-1.34, 0.0, 1.36], "volume_change_per_unit_strain": 0.27, "band_gap_eV": [2.968, 2.944, 2.923], "charge_+1": {"change_in_formation_energy_meV": [-25, 0, 18], "the_same_at_the_conduction_band_meV": [-1, 0, -3], "mean_distance_from_Pd_to_its_6_nearest_O_Å": [1.979, 1.98, 1.981]}, "charge_0": {"change_in_formation_energy_meV": [-17, 0, 16], "mean_distance_from_Pd_to_its_6_nearest_O_Å": [1.999, 2.0, 2.002]}, "charge_-1": {"change_in_formation_energy_meV": [-4, 0, 6], "mean_distance_from_Pd_to_its_6_nearest_O_Å": [2.083, 2.084, 2.086]}, "(+1/0)_above_the_valence_band_eV": [0.243, 0.235, 0.232], "(0/-1)_above_the_valence_band_eV": [2.859, 2.846, 2.836]}}, "run_times": ["HSE06 relaxation and search for lower states of the perfect supercell, in the DFT code (120 atoms): 27 s on one H200.", "HSE06 relaxation and search for lower states, in the DFT code, 3 runs (120 atoms): 25 to 31 s each on one H100.", "HSE06 relaxations and searches for lower states under strain of the perfect supercell, in the DFT code, 2 runs (120 atoms): 42 to 43 s each on one H200.", "HSE06 relaxations and searches for lower states under strain of the perfect supercell, in the DFT code (120 atoms): 67 s on one H100.", "HSE06 relaxations and searches for lower states under strain, in the DFT code, 3 runs (120 atoms): 143 to 178 s each on one H100.", "DD-r²SCAN relaxation and search for lower states of the perfect supercell, in the DFT code (120 atoms): 31 s on one H200.", "DD-r²SCAN relaxation and search for lower states, in the DFT code, 3 runs (120 atoms): 34 to 43 s each on one H100.", "r²SCAN relaxation and search for lower states of the perfect supercell, in the DFT code (120 atoms): 69 s on 8 vCPUs (AMD EPYC).", "r²SCAN relaxation and search for lower states, in the DFT code, 3 runs (120 atoms): 230 to 560 s each on 8 vCPUs (AMD EPYC 9755).", "HSEsol relaxation and search for lower states of the perfect supercell, in the DFT code (120 atoms): 30 s on one H200.", "HSEsol relaxation and search for lower states, in the DFT code, 3 runs (120 atoms): 37 to 47 s each on one H100."]}